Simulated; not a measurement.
{"property": "cleavage with guests", "host": "Al", "host_structure": "fcc", "plane": "(1 1 1)", "guest": "Li on Al sites", "coverage": "3.63 per nm², which is 1 in 4 of the plane's own cells", "series": ["The cleavage of fcc Al on (1 1 1), with guests on Al sites, 1 in 4 cells", "The cleavage of fcc Al on (1 1 1), with Li on Al sites"], "definition": "The guests lie in an ordered sheet at the cut. The work of separation is the energy to part the crystal at a cut, per unit area, and so is the sum of the two new faces' energies. The rigid one moves the two sides apart with no atom relaxed, and the traction is its slope with the opening. The relaxed work's change for each guest is the guest's energy on the new face less that in the crystal, which is the segregation energy in Rice and Wang's theory of embrittlement. A negative one weakens the crystal. The number of guests is fixed, as in a fast fracture, and every cell is neutral. The relaxed work takes them from their lowest form in the crystal to their lowest on a face, and the rigid one parts the crystal as it has relaxed around them. The rigid values are those of one cut. The cut one layer further along, or one that leaves the guests on the other half, can be weaker. Other defects of the same atoms in the crystal, such as an interstitial guest beside a vacancy, weren't searched, and may be lower. The z axis is the plane's normal, so a slab's upper face is (1 1 1).", "method": "r²SCAN in VASP 6.6.1 (a patched build), on 28 sites that are 16.1 Å thick, in a cell of 5.64 × 5.64 Å at 60°, with about 12.5 Å of vacuum once they're apart. The learned potential PET-MAD ranked the plane's cuts, of which r²SCAN's lowest was taken, and searched the clean faces for a reconstruction in this cell. It then relaxed the guest from the faces' outermost Al sites, and from each sort of Al site in the crystal, in 22 relaxations. r²SCAN relaxed the lowest forms, and every value and structure here is DFT's. In the crystal the plane's lattice and the cell's lean were held, and its height relaxed on the coarser mesh, so the traction at no opening isn't quite zero. The guest was given no moment of its own in its relaxations. Proposed forms in which a layer peels off, or a whole dense plane of a clean face slides onto other sites, were left out, since in a metastable crystal they begin another phase. The slab's middle, with 4 of its atoms, was held as in the crystal. The rest was relaxed on 48 k-points, and the energy is on 121 k-points, with Methfessel–Paxton smearing of 0.4 eV and, where its faces differ, a dipole correction. A relaxation had that only if the slab has a gap and its two vacuum levels differ by over 1 eV. The closed cell has the same points in the plane, and its cut was opened by lengthening its third vector, with fewer points along that as it opens, which can move the curve's tail by up to 3% of the work. All values are from plane waves to 600 eV and the PAW datasets Al and Li_sv_GW. Stresses were corrected for the basis's Pulay stress. The clean cells were run without spin. PBEsol, RPBE and r²SCAN+rVV10 repeated the key energies, and the traction at r²SCAN's peak, as single points on its structures, strained to their own lattices, but for r²SCAN+rVV10, which is on r²SCAN's. The other functionals had the starting moments of r²SCAN's magnetic states, and tried no others. Bader's charges are from critic2. Neighbours are listed out to 3.44 Å, or to 1.22 times the nearest one's distance if that is more, and gaps are those on the k-mesh. There is no spin–orbit coupling, zero-point motion or temperature.", "known_errors": "On the cases calculated so far, the main method missed its check against published measurements, most of them taken from abstracts or at second hand: against solutes' measured enthalpies of segregation to elements' surfaces, the sign was right in 63 of 69. The size was off by 85% (0.33 eV) at the median of 30, and typically 1.7 times the measured one, and the order was right in 87% of the pairs whose measurements differ by over 30%. In a few tests, a finer k-mesh, a thicker slab or single points in a second code, our DFT code, moved a guest's change in the relaxed work by about 0.01 eV, or under 1% of its cell's work. A harder search of 9 random cases moved none by over 0.01 eV. Those forms are included, but a face, or a guest on a site, may have a lower one too. The changes in the rigid work and the traction depend far more on the guest's form, and on how it lies to the cut: with N in AlN, two equally low forms give the first as 0.0 and −1.0 eV. ", "change_in_the_relaxed_work_eV_per_guest": {"r2SCAN": -0.26, "PBEsol": -0.22, "RPBE": -0.19, "r2SCAN+rVV10": -0.29}, "agreement_on_that_change": "The methods agree on the sign. They span 0.1 eV, or 42% of their mean size.", "change_in_the_relaxed_work_percent": {"r2SCAN": -8.0, "PBEsol": -6.6, "RPBE": -7.2, "r2SCAN+rVV10": -7.6}, "change_in_the_rigid_work_eV_per_guest": {"r2SCAN": -0.23, "PBEsol": -0.2, "RPBE": -0.17, "r2SCAN+rVV10": -0.26}, "change_in_the_peak_traction_percent": {"r2SCAN": -7.5, "PBEsol": -3.8, "RPBE": -4.5, "r2SCAN+rVV10": -7.2}, "agreement_on_the_traction's_change": "The methods agree on the sign. They span 3.7 percentage points, or 64% of their mean size.", "relaxed_work_of_separation_J_per_m2": {"with_guests": {"r2SCAN": 1.739, "PBEsol": 1.825, "RPBE": 1.405, "r2SCAN+rVV10": 2.04}, "clean": {"r2SCAN": 1.89, "PBEsol": 1.954, "RPBE": 1.514, "r2SCAN+rVV10": 2.2}}, "peak_traction_GPa": {"with_guests": {"r2SCAN": 12.6, "PBEsol": 11.7, "RPBE": 10.3, "r2SCAN+rVV10": 13.0}, "clean": {"r2SCAN": 13.6, "PBEsol": 12.1, "RPBE": 10.8, "r2SCAN+rVV10": 14.0}}, "cut": {"bonds_broken_in_the_cell": "12 Al–Al of 2.82 Å", "outermost_atoms": "4 Al on both faces", "gap_between_its_atomic_planes_ang": 2.3}, "perfect_crystal_r2SCAN": {"space_group": "Fm-3m (225)", "conventional_cell_to_which_the_indices_refer": {"a_ang": 3.988}, "atoms": [{"element": "Al", "neighbours_ang": "12 Al at 2.820", "bader_charge_e": 0.0}]}, "guest_in_the_crystal_r2SCAN": {"distance_from_the_cut's_middle_ang": 1.15, "neighbours_ang": "12 Al at 2.817", "bader_charge_e": 0.84, "expansion_along_the_normal_on_the_coarser_mesh_ang": 0.01, "that_on_the_finer_mesh_estimated_from_its_remaining_stress_ang": 0.03, "starts_on_the_coarser_mesh": [{"start": "one of the search's", "ended": "as the one given"}], "structure": {"cell_ang": [[5.64, 0.0, 0.0], [2.82, 4.884, 0.0], [-2.82, -1.628, 16.128]], "atoms_ang": ["Al 1.410 0.814 1.151", "Al 2.819 1.627 3.457", "Al 4.230 2.442 5.765", "Al 5.642 3.257 8.063", "Al 7.050 4.070 10.380", "Al 8.464 4.887 12.678", "Al 2.824 3.254 1.146", "Al 4.230 4.072 3.457", "Al 5.642 4.884 5.761", "Al 7.050 5.697 8.063", "Al 8.459 6.513 10.366", "Al 9.870 7.322 12.678", "Al 11.280 8.141 14.976", "Al 4.230 0.819 1.146", "Al 5.641 1.627 3.457", "Al 7.050 2.444 5.761", "Al 8.459 3.257 8.063", "Al 9.870 4.069 10.366", "Al 11.276 4.887 12.678", "Al 12.690 5.699 14.976", "Al 5.636 3.254 1.146", "Al 7.050 4.070 3.444", "Al 8.459 4.884 5.761", "Al 9.870 5.699 8.059", "Al 11.281 6.513 10.366", "Al 12.690 7.327 12.673", "Al 14.100 8.141 14.976", "Li 9.870 5.699 14.976"]}}, "guest_on_a_face_r2SCAN": {"face": "upper", "height_over_the_host's_outermost_atom_ang": 0.37, "neighbours_ang": "4 Al at 2.840, 2 Al at 2.851, 2 Al at 3.098, 1 Al at 3.115", "bader_charge_e": 0.86, "work_function_eV": {"upper_face": 3.87, "lower_face": 4.07}, "starts_on_the_coarser_mesh": [{"start": "one of the search's", "ended": "as the one given"}], "structure": {"cell_ang": [[5.64, 0.0, 0.0], [2.82, 4.884, 0.0], [0.0, 0.0, 26.3]], "atoms_ang": ["Al 1.417 0.807 6.212", "Al 2.828 1.623 8.529", "Al 4.233 2.438 10.838", "Al 5.639 3.254 13.158", "Al 7.043 4.072 15.508", "Al 8.460 4.896 17.796", "Al 2.827 3.250 6.192", "Al 4.236 4.062 8.529", "Al 5.644 4.879 10.836", "Al 7.049 5.697 13.158", "Al 8.456 6.512 15.473", "Al 9.858 7.317 17.796", "Al 11.270 8.144 20.079", "Al 4.237 0.807 6.192", "Al 5.645 1.623 8.529", "Al 7.053 2.439 10.836", "Al 8.459 3.254 13.158", "Al 9.863 4.075 15.473", "Al 11.256 4.896 17.793", "Al 12.669 5.717 20.078", "Al 5.647 3.250 6.192", "Al 7.056 4.064 8.521", "Al 8.462 4.880 10.836", "Al 9.869 5.697 13.158", "Al 11.270 6.512 15.473", "Al 12.678 7.331 17.763", "Al 14.071 8.146 20.078", "Li 9.842 5.712 20.446"]}}, "clean_slab_r2SCAN": {"work_function_eV": 4.08, "largest_move_from_the_crystal's_sites_ang": 0.04}, "rigid_opening_with_guests_r2SCAN": {"columns": ["opening_ang", "energy_J_per_m2", "traction_GPa"], "rows": ["0 | 0.0 | -0.36", "0.25 | 0.143 | 10.0", "0.45 | 0.375 | 12.5", "0.49 | 0.426 | 12.6", "0.65 | 0.625 | 12.0", "0.9 | 0.9 | 9.84", "1.4 | 1.285 | 5.6", "2.2 | 1.575 | 2.27", "apart | 1.76 | –"]}, "rigid_opening_clean_r2SCAN": {"columns": ["opening_ang", "energy_J_per_m2", "traction_GPa"], "rows": ["0 | 0.0 | 0.33", "0.25 | 0.172 | 11.3", "0.45 | 0.427 | 13.6", "0.65 | 0.695 | 12.9", "0.9 | 0.986 | 10.3", "1.4 | 1.387 | 5.84", "2.2 | 1.692 | 2.41", "apart | 1.893 | –"]}, "run_times": ["r²SCAN relaxation of the crystal, in VASP (1 atoms): 97 s on 16 vCPUs (AMD EPYC).", "a search of cuts and their faces on the learned potential PET-MAD (7 atoms): 77 s on 16 vCPUs (AMD EPYC).", "r²SCAN relaxation of a slab, in VASP (7 atoms): 46 s on 16 vCPUs (AMD EPYC).", "r²SCAN relaxation of a slab, from a shake, in VASP (7 atoms): 198 s on 16 vCPUs (AMD EPYC).", "a search of faces in a wider cell on the learned potential PET-MAD (28 atoms): 206 s on 16 vCPUs (AMD EPYC).", "r²SCAN relaxation of a slab, in VASP, 2 runs (28 atoms): 111 to 292 s each on 32 vCPUs (AMD EPYC).", "r²SCAN relaxation of a slab, from a shake, in VASP (28 atoms): 769 s on 32 vCPUs (AMD EPYC).", "a search of a guest's sites on the learned potential PET-MAD (28 atoms): 59 s on 16 vCPUs (AMD EPYC).", "r²SCAN single point of the closed cell, in VASP, 3 runs (28 atoms): 97 to 218 s each on 32 vCPUs (AMD EPYC, Intel Xeon).", "r²SCAN single point of a slab, in VASP, 4 runs (28 atoms): 180 to 372 s each on 32 vCPUs (AMD EPYC).", "r²SCAN single point of a partly opened cut, in VASP, 13 runs (28 atoms): 171 to 411 s each on 32 vCPUs (AMD EPYC, Intel Xeon).", "PBEsol relaxation of the crystal, in VASP (1 atoms): 20 s on 16 vCPUs (AMD EPYC).", "PBEsol single point of the closed cell, in VASP, 2 runs (28 atoms): 118 to 165 s each on 32 vCPUs (AMD EPYC).", "PBEsol single point of a slab, in VASP, 4 runs (28 atoms): 73 to 213 s each on 32 vCPUs (AMD EPYC, Intel Xeon).", "PBEsol single point of a partly opened cut, in VASP, 2 runs (28 atoms): 100 to 390 s each on 32 vCPUs (AMD EPYC).", "RPBE relaxation of the crystal, in VASP (1 atoms): 23 s on 16 vCPUs (AMD EPYC).", "RPBE single point of the closed cell, in VASP, 2 runs (28 atoms): 84 to 101 s each on 32 vCPUs (AMD EPYC).", "RPBE single point of a slab, in VASP, 4 runs (28 atoms): 60 to 134 s each on 32 vCPUs (AMD EPYC).", "RPBE single point of a partly opened cut, in VASP, 2 runs (28 atoms): 105 to 137 s each on 32 vCPUs (AMD EPYC).", "r²SCAN+rVV10 single point of the closed cell, in VASP, 2 runs (28 atoms): 144 to 353 s each on 32 vCPUs (AMD EPYC, Intel Xeon).", "r²SCAN+rVV10 single point of a slab, in VASP, 4 runs (28 atoms): 183 to 322 s each on 32 vCPUs (AMD EPYC, Intel Xeon).", "r²SCAN+rVV10 single point of a partly opened cut, in VASP, 2 runs (28 atoms): 382 to 449 s each on 32 vCPUs (AMD EPYC).", "r²SCAN relaxation of the crystal with its guest, in VASP (28 atoms): 139 s on 32 vCPUs (AMD EPYC)."]}